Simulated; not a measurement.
{"property": "nucleation of a metal on a surface: a small cluster", "metal": "Sb", "atoms": 2, "substrate": "Mo(110), with half a layer of O in threefold hollows (2×1)", "series": ["Sb clusters on Mo(110), with half a layer of O in threefold hollows (2×1), by the number of atoms", "Clusters of 2 atoms on Mo(110), with half a layer of O in threefold hollows (2×1), by the metal", "Clusters of 2 Sb atoms, by the substrate"], "slab": "The slab was cut from the bulk crystal, with 4 atomic layers. The lowest 2 are held at the bulk's places. Its cell has 72 atoms. The pattern of O is borrowed from W(110).", "method": "Plane-wave PAW DFT, with a dipole correction, a 3×3 k-mesh and 0.15 eV of Gaussian smearing, from which the energies are extrapolated to none. r²SCAN+rVV10 (cutoff 570 eV) chose the structures. RPBE (510 eV) and PBEsol (510 eV) relaxed those again wherever they give a value, with no wider search. All are on r²SCAN+rVV10's lattice. In the DFT code each final energy had a search for lower electronic states with collinear spins, which doesn't try every magnetic order. There is no spin–orbit, zero-point or thermal term, and no vibrations were calculated. The free atom is in each method's lowest state, which needn't be the real atom's.", "search": "The learned potentials PET-MAD-S v1.6.0 and PET-OMat-S v1.0.0 (with D3) and a third one relaxed 430 random, grown and altered starts, and any that split or came within 4.3 Å of its periodic image was dropped. r²SCAN+rVV10 at 450 eV on a 2×2 k-mesh shifted off Γ began to relax 8 of their low structures, and went on with 1, of which 1 had the full settings. A potential also chose some of the relaxations' steps, but every structure here ends on DFT's own forces (at most 0.06 eV/Å, or 0.08 in the other relaxed methods).", "definitions": "On the learned potentials most of this metal's clusters break bonds of this surface, so flat and heaped ones aren't compared. The energies are of the lowest structure that was met by relaxing clusters onto the surface, and include any reaction, so the binding against free atoms is only a lower bound. A positive binding is a gain.", "known_errors": "This method missed our own marks against measurements. In r²SCAN+rVV10, dimers' binding on metals had a median error of 47% (0.09 eV; always guessing the measured median gives 34%), too strong in 6 of 14, with the right sign in 10 of 11 changes over 0.1 eV. Lone atoms' binding, nearly all on metals, had a median error of 26% (0.53 eV; always guessing the measured median gives 15%), too strong in 21 of 26, with the right sign in 48 of 62 changes over 0.1 eV. Whether the flat cluster of six is the lower gave the observed wetting in 50 of 59 pairs, and wrongly said 'wets' in 9 and 'does not wet' in 0, while guessing that metals alone are wetted gets 50. No nitride, silica or passivated face was among these. A search of twice the effort from another seed, on 5 random pairs of this sort, ended over 0.1 eV lower for 3 of 10 structures and as much higher for 1 (by at most 0.6 eV, or 4% of that one's binding against free atoms).", "doubts": ["Some of these results are doubtful; see the notes after them."], "energies_eV": {"binding per atom, against lone adatoms": {"r²SCAN+rVV10": 0.28, "RPBE": 0.29, "PBEsol": 0.29}, "binding per atom, against free atoms": {"r²SCAN+rVV10": 3.58, "RPBE": 2.83, "PBEsol": 3.89}}, "agreement_on_the_sign": {"binding per atom, against lone adatoms": "all 3 methods agree"}, "structures_in_r²SCAN+rVV10": {"surface_cell_ang": [[10.89, 0.0], [-3.63, 10.27]], "lowest": {"shape": "a line", "distances_between_neighbours_ang": [3.4], "each_atom's_nearest_in_the_slab_ang": ["Mo 2.71, Mo 2.78, Mo 2.85", "Mo 2.73, Mo 2.76, Mo 2.83, O 3.09"], "heights_over_the_clean_slab's_highest_atom_but_H_ang": [0.96, 1.08], "slab_bonds_parted": {"Mo–O": 3}, "largest_move_of_a_slab_atom_but_H_ang": 2.85, "bader_charge_e": -0.31, "atoms'_Hirshfeld_moments_muB": [0.0, 0.0], "moment_of_the_cell_muB": 0.0, "work_function_eV": 5.22, "binding_within_the_cluster_lifted_off_and_frozen_eV": 1.1, "binding_of_that_frozen_cluster_to_the_slab_eV": 6.07, "distance_to_its_periodic_image_ang": 8.2, "atoms_from_its_middle_ang": ["Sb 1.33 -1.06 -0.06", "Sb -1.33 1.06 0.06"], "nearest_slab_atoms_ang": ["Mo 0.70 -2.45 -2.30", "Mo -0.14 0.11 -2.21", "Mo -1.03 2.71 -2.13", "Mo 2.56 0.22 -2.20", "Mo -2.84 0.04 -2.11", "O -4.25 1.01 -0.96", "Mo 3.47 -2.36 -2.03", "O 0.42 3.68 -1.01"]}}, "lone_adatom": {"binding_against_the_free_atom_eV": {"r²SCAN+rVV10": 3.31, "RPBE": 2.54, "PBEsol": 3.6}, "in_r²SCAN+rVV10": {"each_atom's_nearest_in_the_slab_ang": ["Mo 2.72, Mo 2.76, Mo 2.82, O 2.96"], "heights_over_the_clean_slab's_highest_atom_but_H_ang": [1.06], "largest_move_of_a_slab_atom_but_H_ang": 0.19, "bader_charge_e": -0.05, "atoms'_Hirshfeld_moments_muB": [0.0], "moment_of_the_cell_muB": 0.0, "work_function_eV": 5.12}}, "free_atom's_unpaired_electrons": {"r²SCAN+rVV10": 3.0, "RPBE": 3.0, "PBEsol": 3.0}, "clean_slab_in_r²SCAN+rVV10": {"work_function_eV": 5.16}, "notes_on_the_results": {"doubts": ["On the learned potentials, bonds of the slab parted under 53% of the clusters of four that were let down on it. Such structures are many, so a lower one may well have been missed, for the lone adatom too."]}, "run_times": ["relaxations with a learned potential, and not DFT, 3 runs (73 to 74 atoms): 4 to 12 s each on one shared H100.", "search for a cluster's structures on the learned potential PET-MAD-S v1.6.0, 2 runs (73 to 74 atoms): 139 to 557 s each on 8 vCPUs (AMD EPYC, Intel Xeon).", "search for a cluster's structures on the learned potential PET-OMat-S v1.0.0, 2 runs (73 to 74 atoms): 544 to 833 s each on 8 vCPUs (AMD EPYC, Intel Xeon).", "r²SCAN+rVV10 points of a first look at a cluster, in the DFT code, 6 runs (73 to 74 atoms): 10 to 14 s each on one H100.", "r²SCAN+rVV10 points of a first look at a cluster (first steps chosen on PET-MAD-S v1.6.0, corrected to them), in the DFT code, 3 runs (73 to 74 atoms): 18 to 20 s each on one H100.", "r²SCAN+rVV10 points of a first look at a cluster (first steps chosen on PET-OMat-S v1.0.0, corrected to them), in the DFT code, 2 runs (73 to 74 atoms): 17 to 19 s each on one H100.", "r²SCAN+rVV10 points that relax a cluster (first steps chosen on PET-MAD-S v1.6.0, corrected to them), in the DFT code (74 atoms): 21 s on one H100.", "r²SCAN+rVV10 points that relax a cluster, with the search for lower states (first steps chosen on PET-MAD-S v1.6.0, corrected to them), in the DFT code, 2 runs (73 to 74 atoms): 55 to 94 s each on one H100.", "RPBE points that relax a cluster, with the search for lower states (first steps chosen on PET-MAD-S v1.6.0, corrected to them), in the DFT code, 2 runs (73 to 74 atoms): 31 to 35 s each on one H100.", "PBEsol points that relax a cluster, with the search for lower states (first steps chosen on PET-MAD-S v1.6.0, corrected to them), in the DFT code, 2 runs (73 to 74 atoms): 32 to 54 s each on one H100.", "r²SCAN+rVV10 single points of a cluster lifted off its slab, with the search for lower states, in the DFT code (2 atoms): 12 s on one H100.", "r²SCAN+rVV10 relaxation of a clean slab (72 atoms): 692 s on 16 vCPUs (AMD EPYC).", "test of whether clusters break a slab's bonds, on the learned potential PET-MAD-S v1.6.0 (76 atoms): 95 s on 4 vCPUs (Intel Xeon).", "test of whether clusters break a slab's bonds, on the learned potential PET-OMat-S v1.0.0 (76 atoms): 175 s on 4 vCPUs (Intel Xeon).", "drawing of a cluster's random starts, 5 runs (73 to 75 atoms): 2 to 3 s each on 4 vCPUs (AMD EPYC, Intel Xeon).", "RPBE relaxation of a clean slab, 2 runs (72 atoms): 84 to 401 s each on 16 vCPUs (AMD EPYC).", "PBEsol relaxation of a clean slab, 2 runs (72 atoms): 57 to 295 s each on 16 vCPUs (AMD EPYC).", "r²SCAN+rVV10 single point of a clean slab, with the search for lower states, in the DFT code (72 atoms): 1,004 s on 16 vCPUs (Intel Xeon).", "r²SCAN+rVV10 states of a free atom in the DFT code (1 atoms): 58 s on 8 vCPUs (AMD EPYC).", "RPBE single point of a clean slab, with the search for lower states, in the DFT code (72 atoms): 368 s on 16 vCPUs (AMD EPYC).", "RPBE states of a free atom in the DFT code (1 atoms): 24 s on 8 vCPUs (Intel Xeon).", "PBEsol single point of a clean slab, with the search for lower states, in the DFT code (72 atoms): 280 s on 16 vCPUs (AMD EPYC).", "PBEsol states of a free atom in the DFT code (1 atoms): 46 s on 8 vCPUs (Intel Xeon)."]}